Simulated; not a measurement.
{"formula": "LaPt2Sb2", "space_group": "P2_1/m", "property": "orbital make-up of the electronic states", "method": {"name": "r²SCAN, with Löwdin's projections of the states", "program": "our DFT code", "known_error": "In our tests on 61 crystals, our DFT code and VASP agreed within 0.05 eV on a centre and 1 point on a share nine times in ten, but another choice of orbitals often changes a share by 10 to 60% of itself, and typically moves a centre by 0.1 eV, or by 0.3 for an early metal's d and 0.7 for a metal's p."}, "notes": ["Our DFT code projects the states on free atoms' orbitals, made orthogonal by Löwdin's method, and our own script averages over energy, so counts and shares are approximate.", "A shell's centre is the mean energy of the middle 80% of its filled states, over all its element's atoms, and its marks are the means around their 10% and 90% points. Its count includes its share of the bonds, so a formally empty shell has one too.", "Energies are from the Fermi level, and states are counted down to −12 eV, or −17 for La 5d, Sb 5s and Sb 5p. A shell may have gaps between its marks, so its centre is a mean and needn't be a level. Weight in a distant band can pull a mark far out, and the centre too.", "Densities of states are of both spins, and are converged to about 5%, except beside narrow peaks and in dips. Those at the Fermi level are averaged over about 0.1 eV, so beside a steep edge they take in its tail.", "The rest of the states lies in shells that aren't named, such as most elements' outer s, or in no orbital, as between the atoms. Most metals' empty p shells aren't projected on, so their neighbours' counts and shares take in part of that weight.", "The d shell of La is wide enough to take in part of the neighbours' states, so its weight in the filled states and at the Fermi level can be too high.", "The f shell of La is empty in the free atom, so its count is mixed in from other states, and its weight in the filled states and at the Fermi level depends much on the projection.", "These states are calculated without spin–orbit coupling, which would split Pt 5d and Sb 5p."], "caution": "The crystal's structure or ground state is in some doubt; see the notes after the results.", "structure": {"cell": {"a": 4.781, "b": 4.685, "c": 10.278, "beta": 91.2}, "sites": [["La", "2e", 0.2355, 0.25, 0.2397], ["Pt", "2e", 0.2517, 0.25, 0.6218], ["Pt", "2e", 0.814, 0.25, 0.0066], ["Sb", "2e", 0.3038, 0.25, 0.8764], ["Sb", "2e", 0.7485, 0.25, 0.5024]], "relaxed_in": "r²SCAN", "starting_structure": "a guess, made by putting other elements into another crystal's structure, and relaxing or resizing it with learned potentials"}, "values": {"filled_shells": {"La 5d": {"electrons_per_atom": 2.1, "centre_eV": -2.74, "lower_mark_eV": -8.0, "upper_mark_eV": -0.4}, "La 4f": {"electrons_per_atom": 0.2, "centre_eV": -1.81, "lower_mark_eV": -5.0, "upper_mark_eV": -0.2}, "Pt 5d": {"electrons_per_atom": 9.1, "centre_eV": -3.75, "lower_mark_eV": -5.6, "upper_mark_eV": -1.8}, "Sb 5s": {"electrons_per_atom": 1.6, "centre_eV": -10.07, "lower_mark_eV": -11.7, "upper_mark_eV": -3.2}, "Sb 5p": {"electrons_per_atom": 3.4, "centre_eV": -4.06, "lower_mark_eV": -6.5, "upper_mark_eV": -0.8}}, "states_at_the_fermi_level_per_eV_per_atom": 0.35, "mean_states_per_eV_per_atom_in_ranges_from_the_fermi_level": {"−1.5 to 0 eV": 0.51, "−0.3 to 0 eV": 0.45, "0 to 0.3 eV": 0.32, "0 to 1.5 eV": 0.39}, "shares_at_the_fermi_level_percent": {"Sb 5p": 32, "Pt 5d": 26, "La 5d": 23, "La 4f": 5, "Sb 5s": 4, "the rest": 10}, "states_at_the_fermi_level_per_eV_per_atom_of_its_element": {"La 5d": 0.4, "La 4f": 0.093, "Pt 5d": 0.22, "Sb 5s": 0.032, "Sb 5p": 0.27}}, "ground_state": {"method": "r²SCAN", "program": "our DFT code", "energy_above_hull_meV_per_atom": 8, "magnetic_order": "none"}, "notes_on_the_results": {"notes": ["Within 1.5 eV of the Fermi level the density of states, per eV and atom and averaged over about 0.1 eV, is highest (1.02) at the upper end of that range. Within 1.5 eV of the Fermi level it is lowest (0.28) at +0.35 eV.", "The remaining notes are on the crystal's structure and ground state.", "Learned potentials relaxed some other structures of this formula and put them higher, and DFT didn't calculate them, so one may still be lower."]}, "run_times": {"this_property": ["Our DFT code, r²SCAN single point with density of states (10 atoms, 256 k-points, 1,372-point k-mesh for the density of states): 50 s on 16 vCPUs (AMD EPYC)."]}}